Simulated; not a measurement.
{"material": "Fd-3m ZrMo₂(100) on Cmcm InPO₄(011)", "family": "metals on semiconductors and insulators", "design": {"substrate": "InPO4", "film": "ZrMo2", "fit": 1}, "method": "One abrupt interface between two stoichiometric slabs in vacuum, at 0 K, with the film strained to the substrate. Indices are on the axes of each space group's standard setting. Each crystal was relaxed beforehand in r²SCAN+rVV10 in VASP. The learned potential PET-MAD ranked its faces and endings, and with D3 chose the arrangement, and but for magnetic metals and some other magnets set the film's thinning and inner displacements and each slab's far face, which DFT holds as they are. r²SCAN+rVV10 in our DFT code (PAW, 480 eV, dipole correction) relaxed up to 6 Å on each side of the interface, and the same atoms of each slab alone, for up to three pairs of endings. The values are those of the pair with the highest work of separation less the cost of its two cuts, which is the potential's less what the bare slabs gain in DFT. Band edges are those of the unstrained bulk crystals in HSE06, plus any spin–orbit shift from r²SCAN in VASP, lined up by the atoms' potentials in each slab's middle, and followed to the interface along any field there.", "check_against_measurements": {"summary": "The barriers were compared with published measurements on 249 pairs, whatever face was measured and with a pair's two barriers related by its measured gap, and were 0.45 eV off for electrons and 0.53 for holes (root mean square), with the largest misses on wide gaps. Their differences between two substrates under one metal beat predicting none, though for electrons only narrowly without the gaps of over 5 eV, but those between two metals on one substrate didn't: they were 0.44 eV off against 0.38, though 70% of those measured at 0.2 eV or more had the right sign. The works were compared with those of 62 pairs, mostly from liquid drops on ceramics or glass and then raised by 28% (the median by which the solid metals' calculated surface energies exceed their liquids' measured surface tensions), and were 0.76 J/m² too high on average, most of all on nitrides, SiC and diamond, and their differences were worse than predicting none (1.04 against 0.54 J/m²). The dipole is unchecked. Where two metals' barriers were calculated to differ by 0.65 eV or more, the measured difference was typically a third of that, so a ranking of metals is the calculation's, and may not hold in real contacts. The 25 electron barriers that were calculated at 0.6 eV or less, with 1.5 eV or more for holes, were 0.5 eV too low on average. About a fifth of the library was added after this comparison: most of its magnets, ordered alloys and semimetals, every crystal of over 24 atoms, and those with Pr, Nd or a noble gas. Eleven electron barriers with those metals, seven of them Cr's, were then 0.77 eV off, or 0.43 without Cr on BN, which was 2.2 eV too low. Three more were stopped unfinished.", "properties": {"electron barrier": {"bar": "missed, with an error in a change of substrate of 0.63 eV, against a bar of 0.40 and 1.31 for predicting no change", "least_change_taken_as_resolved": "0.65 eV"}, "hole barrier": {"bar": "missed, with an error in a change of substrate of 0.80 eV, against a bar of 0.40 and 1.71 for predicting no change", "least_change_taken_as_resolved": "0.8 eV"}}, "failed": {"a barrier's change between two metals on one substrate": "an error of 0.44 eV, against a bar of 0.40 and 0.38 for predicting no change", "work of separation": "an error in a change of 1.04 J/m², against a bar of 0.45 and 0.54 for predicting no change"}}, "known_limit": "Against measurements of liquid metals on crystals with a gap, this method's works of separation did worse than predicting no change. They are those of ideal, clean faces, and can be many times the measured ones, above all on diamond, SiC and nitrides.", "warnings": ["Nothing tests how far the two crystals would react in time, or whether this interface could be grown. Other faces, endings or oxygen contents can give very different values."], "caution": "Some of these results are doubtful; see the notes after them.", "substrate": {"formula": "InPO4", "space_group": "Cmcm", "lattice_lengths_A": [5.329, 7.944, 6.783], "face": "(011)", "cells_in_the_ending": 1, "outer_planes_before_relaxing": "O₄, P at 0.6 Å, In₂ at 1.1 Å, P at 1.7 Å", "on_the_relaxed_bare_face": "each element's outermost atom lies at a depth of 0.0 Å for O, 0.9 Å for P and 1.4 Å for In", "hse06_gap_eV": 4.53, "r2scan_rvv10_gap_without_spin_orbit_coupling_eV": 3.34, "spin_orbit_coupling_included": true, "bare_ionisation_energy_eV": 9.25, "bare_electron_affinity_eV": 4.72}, "film": {"formula": "ZrMo2", "space_group": "Fd-3m", "lattice_lengths_A": [7.587, 7.587, 7.587], "face": "(100)", "cells_in_the_ending": 1, "outer_planes_before_relaxing": "Zr, Mo₂ at 0.9 Å, Zr at 1.9 Å, Mo₂ at 2.8 Å", "on_the_relaxed_bare_face": "each element's outermost atom lies at a depth of 0.0 Å for Zr and 0.8 Å for Mo", "note": "The lattice lengths are the unstrained crystal's, and the bare levels the strained film's.", "bare_work_function_eV": 3.6}, "fit": "2 cells of ZrMo₂(100) on 1 of InPO₄(011), with [011] along [100], in 55.7 Å² and 126 atoms; the film is strained by −0.7% and −2.6% in the plane and +1.4% along its normal", "values": {"electron_barrier_eV": 0.74, "hole_barrier_eV": 3.79, "work_of_separation_J_per_m2": 2.87, "shortest_distance_across_A": 2.05, "interface_dipole_eV": -1.86}, "standard_errors": {}, "definitions": {"electron_barrier_eV": "The substrate's conduction edge less the Fermi level.", "hole_barrier_eV": "The Fermi level less the substrate's valence edge.", "work_of_separation_J_per_m2": "The energy to part the interface into two relaxed slabs, with the film still strained.", "shortest_distance_across_A": "The shortest distance between an atom of the substrate and one of the film.", "interface_dipole_eV": "How far joining raises the film's levels against the substrate's, from where a common vacuum level puts them."}, "search": ["the learned potential PET-MAD, with D3's dispersion, relaxed 32 placings of 2 pairs of endings, and has a work of separation of 2.73 J/m² for this one", "InPO₄ ends, before relaxing and in one cell of its face, in O₄, P at 0.6 Å, In₂ at 1.1 Å, P at 1.7 Å", "ZrMo₂ ends, before relaxing and in one cell of its face, in Zr, Mo₂ at 0.9 Å, Zr at 1.9 Å, Mo₂ at 2.8 Å"], "other_endings": ["in the same DFT with ZrMo₂ ending in Mo₂, Zr at 0.9 Å, Mo₂ at 1.9 Å, Zr at 2.8 Å, which ranks 0.53 J/m² behind: electron barrier 1.13 eV, hole barrier 3.40 eV, dipole −1.94 eV and work of separation 2.33 J/m², with a bare work function of 3.91 eV for ZrMo₂ and Mo–O nearest across (its joined cell's furthest atom, of O, moved 0.96 Å; less sure, for a rearranged bare slab)"], "bonding": "shortest distance across 2.05 Å (Zr–O, the film's atom first); contacts within 1.17 times their covalent radii and 0.7 Å of both atoms' shortest: Zr–O 9.0 per nm² at 2.05–2.26 Å, Mo–O 3.6 per nm² at 2.20–2.25 Å, Mo–In 3.6 per nm² at 2.65–2.91 Å", "structure": {"cell_A": [[5.329, 0.0, 0.0], [0.0, 10.446, 0.0], [0.0, 0.0, 44.8]], "symbols": "O O O O P In In P O O O O O O O O P In In P O O O O O O O O P In In P O O O O O O O O P In In P O O O O O O O O P In In P O O O O O O O O P In In P O O O O O O O O P In In P O O O O Mo Mo Zr Mo Mo Zr Mo Mo Zr Mo Mo Zr Mo Mo Zr Mo Mo Zr Mo Mo Zr Mo Mo Zr Mo Mo Zr Mo Mo Zr Mo Mo Zr Mo Mo Zr Mo Mo Zr Mo Mo Zr", "substrate_atoms": 84, "positions_from_the_learned_potential_A": [[1.26, 1.24, 6.93], [4.07, 1.23, 6.92], [0.01, 9.51, 6.99], [5.33, 4.18, 6.77], [0.0, 0.57, 7.48], [2.67, 2.31, 7.98], [0.0, 7.88, 8.15], [0.0, 4.44, 8.21], [5.33, 0.65, 9.01], [5.32, 5.96, 8.64], [4.04, 3.84, 8.94], [1.3, 3.84, 8.93], [3.93, 8.65, 9.55], [1.4, 8.66, 9.55], [2.66, 6.53, 9.6], [2.66, 1.14, 9.71], [2.67, 7.94, 10.13], [0.0, 9.95, 10.69], [2.67, 4.65, 10.5], [2.66, 1.43, 11.19], [2.66, 8.18, 11.61], [2.66, 2.89, 11.59], [1.4, 0.75, 11.81], [3.93, 0.75, 11.8], [1.28, 5.57, 12.05], [4.05, 5.57, 12.05], [5.33, 3.45, 12.2], [0.0, 8.59, 12.27], [0.0, 4.89, 12.66], [2.66, 6.86, 13.21], [0.0, 1.64, 13.21], [0.0, 8.83, 13.76], [0.0, 5.13, 14.16], [0.0, 10.27, 14.23], [4.06, 8.14, 14.35], [1.27, 8.14, 14.35], [3.94, 2.56, 14.65], [1.39, 2.56, 14.65], [2.66, 0.43, 14.77], [2.66, 5.57, 14.85], [2.66, 1.87, 15.24], [0.0, 3.84, 15.79], [2.66, 9.06, 15.79], [2.66, 5.81, 16.34], [2.66, 2.11, 16.74], [2.66, 7.25, 16.81], [1.39, 5.12, 16.93], [3.94, 5.12, 16.93], [1.27, 9.98, 17.23], [4.06, 9.98, 17.23], [0.0, 7.86, 17.35], [0.0, 2.55, 17.42], [0.0, 9.29, 17.82], [2.66, 0.82, 18.37], [0.0, 6.04, 18.37], [0.0, 2.79, 18.92], [0.02, 9.5, 19.32], [5.33, 4.22, 19.41], [4.07, 2.08, 19.52], [1.26, 2.07, 19.53], [3.88, 6.98, 19.98], [1.3, 6.92, 20.07], [2.65, 4.85, 19.95], [2.76, 9.96, 19.96], [2.62, 6.24, 20.55], [5.16, 8.32, 21.06], [2.67, 3.02, 20.84], [2.52, 10.14, 21.43], [2.7, 6.3, 22.07], [2.65, 1.18, 21.93], [1.19, 9.62, 21.9], [3.68, 9.48, 22.23], [1.34, 3.68, 22.41], [4.1, 3.57, 22.39], [0.12, 1.92, 23.76], [5.3, 7.43, 23.09], [0.07, 3.34, 23.17], [2.84, 5.05, 23.76], [3.46, 0.7, 23.93], [5.19, 8.21, 24.37], [5.29, 4.41, 24.29], [0.28, 9.69, 24.34], [3.75, 8.18, 24.99], [0.82, 7.54, 25.43], [0.65, 7.1, 38.0], [0.65, 4.16, 38.03], [3.32, 8.25, 37.17], [4.65, 5.64, 36.25], [1.98, 5.64, 36.25], [0.65, 8.25, 35.26], [3.31, 4.33, 34.34], [3.31, 6.95, 34.33], [0.65, 5.64, 33.36], [1.98, 8.25, 32.4], [4.64, 8.25, 32.4], [3.31, 5.64, 31.44], [0.66, 6.96, 30.49], [0.62, 4.35, 30.49], [3.33, 8.26, 29.52], [4.6, 5.67, 28.57], [1.96, 5.62, 28.61], [0.73, 8.27, 27.64], [3.1, 4.21, 26.6], [3.35, 6.98, 26.75], [0.55, 5.5, 25.92], [0.65, 1.88, 38.0], [0.65, 9.38, 38.03], [3.32, 3.03, 37.17], [4.65, 0.42, 36.25], [1.98, 0.41, 36.25], [0.65, 3.03, 35.26], [3.31, 9.56, 34.34], [3.31, 1.72, 34.33], [0.65, 0.42, 33.36], [1.98, 3.03, 32.4], [4.64, 3.03, 32.4], [3.31, 0.42, 31.44], [0.64, 1.7, 30.49], [0.66, 9.55, 30.5], [3.29, 3.02, 29.54], [4.66, 0.39, 28.57], [1.99, 0.43, 28.59], [0.6, 3.03, 27.78], [3.38, 9.62, 26.68], [3.36, 1.79, 26.64], [0.76, 0.76, 25.71]], "relaxed_positions_A": [[1.26, 1.24, 6.93], [4.07, 1.23, 6.92], [0.01, 9.51, 6.99], [5.33, 4.18, 6.77], [0.0, 0.57, 7.48], [2.67, 2.31, 7.98], [0.0, 7.88, 8.15], [0.0, 4.44, 8.21], [5.33, 0.65, 9.01], [5.32, 5.96, 8.64], [4.04, 3.84, 8.94], [1.3, 3.84, 8.93], [3.93, 8.65, 9.55], [1.4, 8.66, 9.55], [2.66, 6.53, 9.6], [2.66, 1.14, 9.71], [2.67, 7.94, 10.13], [0.0, 9.95, 10.69], [2.67, 4.65, 10.5], [2.66, 1.43, 11.19], [2.66, 8.18, 11.61], [2.66, 2.89, 11.59], [1.4, 0.75, 11.81], [3.93, 0.75, 11.8], [1.28, 5.57, 12.05], [4.05, 5.57, 12.05], [5.33, 3.45, 12.2], [0.0, 8.59, 12.27], [0.0, 4.89, 12.66], [2.66, 6.86, 13.21], [0.0, 1.64, 13.21], [0.0, 8.83, 13.76], [0.0, 5.13, 14.16], [0.0, 10.27, 14.23], [4.06, 8.14, 14.35], [1.27, 8.14, 14.35], [3.94, 2.56, 14.65], [1.39, 2.56, 14.65], [2.66, 0.43, 14.77], [2.66, 5.57, 14.85], [2.66, 1.87, 15.24], [0.0, 3.84, 15.79], [2.66, 9.06, 15.79], [2.66, 5.81, 16.34], [2.66, 2.11, 16.74], [2.66, 7.25, 16.81], [1.39, 5.12, 16.93], [3.94, 5.12, 16.93], [1.27, 9.98, 17.23], [4.06, 9.98, 17.23], [0.0, 7.86, 17.35], [0.0, 2.55, 17.42], [0.0, 9.29, 17.82], [2.66, 0.82, 18.37], [0.0, 6.04, 18.37], [0.0, 2.79, 18.92], [0.01, 9.49, 19.32], [5.31, 4.23, 19.39], [4.07, 2.07, 19.5], [1.27, 2.09, 19.51], [3.91, 6.94, 19.96], [1.32, 6.94, 20.01], [2.63, 4.84, 19.89], [2.71, 10.02, 19.95], [2.63, 6.23, 20.51], [5.21, 8.31, 21.1], [2.69, 3.01, 20.82], [2.56, 10.11, 21.45], [2.65, 6.29, 22.03], [2.77, 1.16, 21.96], [1.18, 9.7, 21.91], [3.64, 9.28, 22.12], [1.35, 3.59, 22.35], [4.08, 3.64, 22.3], [-0.02, 2.06, 23.79], [5.25, 7.47, 23.19], [0.04, 3.43, 23.1], [2.78, 5.23, 23.83], [2.88, 1.55, 24.03], [5.06, 8.3, 24.43], [5.34, 4.61, 24.09], [0.21, 9.75, 24.41], [3.6, 8.29, 25.02], [0.61, 7.6, 25.57], [0.22, 7.12, 38.06], [0.22, 4.17, 38.1], [2.89, 8.27, 37.23], [4.23, 5.66, 36.32], [1.55, 5.65, 36.32], [0.22, 8.27, 35.32], [2.89, 4.35, 34.4], [2.89, 6.96, 34.4], [0.22, 5.66, 33.42], [1.55, 8.27, 32.47], [4.22, 8.27, 32.47], [2.88, 5.66, 31.51], [0.22, 6.97, 30.55], [0.19, 4.36, 30.56], [2.91, 8.27, 29.53], [4.17, 5.71, 28.59], [1.53, 5.65, 28.66], [0.31, 8.25, 27.71], [2.78, 4.29, 26.59], [2.91, 6.91, 26.58], [0.18, 5.52, 25.93], [0.22, 1.9, 38.06], [0.22, 9.4, 38.1], [2.89, 3.05, 37.23], [4.23, 0.43, 36.32], [1.55, 0.43, 36.32], [0.22, 3.05, 35.32], [2.89, 9.57, 34.4], [2.89, 1.74, 34.4], [0.22, 0.43, 33.42], [1.55, 3.05, 32.47], [4.22, 3.05, 32.47], [2.88, 0.43, 31.51], [0.21, 1.73, 30.54], [0.23, 9.58, 30.56], [2.87, 3.05, 29.6], [4.23, 0.39, 28.58], [1.54, 0.44, 28.62], [0.19, 3.09, 27.82], [3.02, 9.69, 26.68], [2.85, 1.79, 26.67], [0.21, 0.91, 25.69]], "largest_force_eV_per_A": 0.228}, "notes_on_the_results": {"warnings": ["The joined cell has rearranged, moving an atom of In in InPO₄ by 2.9 Å, and another search could end elsewhere.", "The crystals have begun to react or mix, and the values include that. These atoms have lost at least half of their shortest bonds to their own crystal, and are bonded to the other: 1 In of InPO₄ (from O to Mo).", "Alone, the slab of InPO₄ has rearranged, moving an atom of O by 1.5 Å, much as in the joined cell. Its bare levels are that slab's, and the work is measured against it."]}, "run_times": ["structure search with the learned potential PET-MAD and D3 (126 atoms): 303 s on 16 vCPUs (Intel Xeon).", "r²SCAN+rVV10 potentials and edges of a bulk crystal in our DFT code (12 atoms): 8 s on 16 vCPUs (AMD EPYC).", "HSE06 band edges of a bulk crystal in our DFT code (12 atoms): 18 s on 16 vCPUs (AMD EPYC).", "r²SCAN+rVV10 relaxation of a slab in our DFT code, 5 runs (42 to 126 atoms): 121 to 1,152 s each on 16 vCPUs (Intel Xeon).", "r²SCAN+rVV10 single point of a slab in our DFT code, 5 runs (42 to 126 atoms): 51 to 391 s each on 16 vCPUs (AMD EPYC, Intel Xeon)."]}